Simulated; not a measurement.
{"series": "Wet etching by OH⁻, with 3 further water molecules: SiH–GeH₃, with SiH₃ or GeH₃ on the centre", "what_changes": "the number of GeH₃ groups on the centre", "about": "These values are gathered from the members' own records, and the series may have further members that aren't given here. A pair of members is compared in the methods that have both. The methods disagree on it if two put it in opposite orders, each by more than any stated margin, and it's otherwise too close to tell if one is within that margin. Signs are counted likewise. A percentage is null where the mean size is within the margin. Agreement between methods doesn't show that they're right.", "quantities": [{"quantity": "the free-energy barrier at 25 °C, in kJ/mol, as the largest rise from the separate reactants, their complex or an intermediate", "methods_and_checks": ["Each cluster is a free molecule, whose name gives the bond that breaks after a dash, or as atoms 1 and 2 of its SMILES, and one step's rate isn't a film's etch rate. The functionals' values are def2-TZVPD single points by PySCF 2.15.1, in SMD water unless another continuum is named, on B3LYP-D4's structures, which a learned potential proposed, and with B3LYP-D4's vibrations. Any CCSD(T) is Psi4 1.11's DLPNO, with MP2's correction to the basis limit and ωB97M-V's solvation. The separate reactants are the cluster alone, and the etchant with its waters, each at 1 mol/L but for water, which is pure. Every method's barrier is along the path whose top is the lowest found by ωB97M-V, though it may start from a minimum beside that path, and every method's highest free energy is on that same path, which needn't be the lowest by the other methods. These calculations missed their check against measurements. ωB97M-V's barriers are 13 kJ/mol (17%) off on average for molecules in water, and order 49 of 53 clearly different pairs rightly, but its differences are about as far off as the measured ones are large. Against films' etch rates it's 27 kJ/mol (30%) off for Si, Ge and their compounds, and 44 (54%) too low for metals' oxides. It orders only 24 of 35 clear pairs of films rightly, and wrongly makes nitride faster than silica in dilute HF, and Ge slower than Si in H₂O₂.", "Water's own path also runs in such a bath, so a barrier above water's doesn't mean that this etchant slows the step."], "members": [{"member": "SiH(SiH₃)₂–GeH₃", "note": "Associative.", "ωB97M-V": 56.8, "PBE0-D3(BJ)": 62.7, "r²SCAN-D4": 59.2, "ωB97M-V in C-PCM": 50.5}, {"member": "SiH(GeH₃)(SiH₃)–GeH₃", "note": "Associative.", "ωB97M-V": 51.9, "PBE0-D3(BJ)": 56.6, "r²SCAN-D4": 52.2, "LC-ωPBE-D3(BJ)": 60.5, "ωB97M-V in C-PCM": 43.3}, {"member": "SiH(GeH₃)₂–GeH₃", "note": "Associative.", "ωB97M-V": 54.6, "PBE0-D3(BJ)": 60.9, "r²SCAN-D4": 55.2, "LC-ωPBE-D3(BJ)": 64.9, "ωB97M-V in C-PCM": 43.5}]}, {"quantity": "the path's highest free energy above the separate reactants at 25 °C, in kJ/mol", "methods_and_checks": ["Each cluster is a free molecule, whose name gives the bond that breaks after a dash, or as atoms 1 and 2 of its SMILES, and one step's rate isn't a film's etch rate. The functionals' values are def2-TZVPD single points by PySCF 2.15.1, in SMD water unless another continuum is named, on B3LYP-D4's structures, which a learned potential proposed, and with B3LYP-D4's vibrations. Any CCSD(T) is Psi4 1.11's DLPNO, with MP2's correction to the basis limit and ωB97M-V's solvation. The separate reactants are the cluster alone, and the etchant with its waters, each at 1 mol/L but for water, which is pure. Every method's barrier is along the path whose top is the lowest found by ωB97M-V, though it may start from a minimum beside that path, and every method's highest free energy is on that same path, which needn't be the lowest by the other methods. These calculations missed their check against measurements. ωB97M-V's barriers are 13 kJ/mol (17%) off on average for molecules in water, and order 49 of 53 clearly different pairs rightly, but its differences are about as far off as the measured ones are large. Against films' etch rates it's 27 kJ/mol (30%) off for Si, Ge and their compounds, and 44 (54%) too low for metals' oxides. It orders only 24 of 35 clear pairs of films rightly, and wrongly makes nitride faster than silica in dilute HF, and Ge slower than Si in H₂O₂.", "Water's own path also runs in such a bath, so a barrier above water's doesn't mean that this etchant slows the step."], "members": [{"member": "SiH(SiH₃)₂–GeH₃", "ωB97M-V": 56.8, "PBE0-D3(BJ)": 62.7, "r²SCAN-D4": 59.2, "ωB97M-V in C-PCM": 50.5}, {"member": "SiH(GeH₃)(SiH₃)–GeH₃", "ωB97M-V": 51.9, "PBE0-D3(BJ)": 56.6, "r²SCAN-D4": 52.2, "LC-ωPBE-D3(BJ)": 60.5, "ωB97M-V in C-PCM": 43.3}, {"member": "SiH(GeH₃)₂–GeH₃", "ωB97M-V": 54.6, "PBE0-D3(BJ)": 60.9, "r²SCAN-D4": 55.2, "LC-ωPBE-D3(BJ)": 64.9, "ωB97M-V in C-PCM": 43.5}]}]}